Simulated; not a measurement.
{"material": "Pm-3m ErMg(111) on P-3m1 CaMg₂N₂(0001)", "family": "metals on semiconductors and insulators", "design": {"substrate": "CaMg2N2", "film": "ErMg", "fit": 1}, "method": "One abrupt interface between two stoichiometric slabs in vacuum, at 0 K, with the film strained to the substrate. Indices are on the axes of each space group's standard setting. Each crystal was relaxed beforehand in r²SCAN+rVV10 in VASP. The learned potential PET-MAD ranked its faces and endings, and with D3 chose the arrangement, and but for magnetic metals and some other magnets set the film's thinning and inner displacements and each slab's far face, which DFT holds as they are. r²SCAN+rVV10 in our DFT code (PAW, 480 eV, dipole correction) relaxed up to 6 Å on each side of the interface, and the same atoms of each slab alone, for up to three pairs of endings. The values are those of the pair with the highest work of separation less the cost of its two cuts, which is the potential's less what the bare slabs gain in DFT. Band edges are those of the unstrained bulk crystals in HSE06, plus any spin–orbit shift from r²SCAN in VASP, lined up by the atoms' potentials in each slab's middle, and followed to the interface along any field there.", "check_against_measurements": {"summary": "The barriers were compared with published measurements on 249 pairs, whatever face was measured and with a pair's two barriers related by its measured gap, and were 0.45 eV off for electrons and 0.53 for holes (root mean square), with the largest misses on wide gaps. Their differences between two substrates under one metal beat predicting none, though for electrons only narrowly without the gaps of over 5 eV, but those between two metals on one substrate didn't: they were 0.44 eV off against 0.38, though 70% of those measured at 0.2 eV or more had the right sign. The works were compared with those of 62 pairs, mostly from liquid drops on ceramics or glass and then raised by 28% (the median by which the solid metals' calculated surface energies exceed their liquids' measured surface tensions), and were 0.76 J/m² too high on average, most of all on nitrides, SiC and diamond, and their differences were worse than predicting none (1.04 against 0.54 J/m²). The dipole is unchecked. Where two metals' barriers were calculated to differ by 0.65 eV or more, the measured difference was typically a third of that, so a ranking of metals is the calculation's, and may not hold in real contacts. The 25 electron barriers that were calculated at 0.6 eV or less, with 1.5 eV or more for holes, were 0.5 eV too low on average. About a fifth of the library was added after this comparison: most of its magnets, ordered alloys and semimetals, every crystal of over 24 atoms, and those with Pr, Nd or a noble gas. Eleven electron barriers with those metals, seven of them Cr's, were then 0.77 eV off, or 0.43 without Cr on BN, which was 2.2 eV too low. Three more were stopped unfinished.", "properties": {"electron barrier": {"bar": "missed, with an error in a change of substrate of 0.63 eV, against a bar of 0.40 and 1.31 for predicting no change", "least_change_taken_as_resolved": "0.65 eV"}, "hole barrier": {"bar": "missed, with an error in a change of substrate of 0.80 eV, against a bar of 0.40 and 1.71 for predicting no change", "least_change_taken_as_resolved": "0.8 eV"}}, "failed": {"a barrier's change between two metals on one substrate": "an error of 0.44 eV, against a bar of 0.40 and 0.38 for predicting no change", "work of separation": "an error in a change of 1.04 J/m², against a bar of 0.45 and 0.54 for predicting no change"}}, "known_limit": "Against measurements of liquid metals on crystals with a gap, this method's works of separation did worse than predicting no change. They are those of ideal, clean faces, and can be many times the measured ones, above all on diamond, SiC and nitrides. Where our DFT code holds a lanthanide's 4f shell in the core, it uses pslibrary's PAW files with an added f projector. That projector was set by agreement with VASP, so a repeat in VASP isn't wholly independent.", "warnings": ["The 4f electrons of Er are held in the core, as for a trivalent atom, by pslibrary's PAW files with an added f projector that was set by agreement with VASP.", "Nothing tests how far the two crystals would react in time, or whether this interface could be grown. Other faces, endings or oxygen contents can give very different values."], "caution": "Some of these results are doubtful; see the notes after them.", "substrate": {"formula": "CaMg2N2", "space_group": "P-3m1", "lattice_lengths_A": [3.523, 3.523, 6.041], "face": "(0001)", "cells_in_the_ending": 1, "outer_planes_before_relaxing": "Mg, N at 0.6 Å, Ca at 2.2 Å", "on_the_relaxed_bare_face": "each element's outermost atom lies at a depth of 0.0 Å for Mg, 0.6 Å for N and 2.2 Å for Ca", "hse06_gap_eV": 3.31, "r2scan_rvv10_gap_without_spin_orbit_coupling_eV": 2.78, "spin_orbit_coupling_included": false, "bare_ionisation_energy_eV": 3.78, "bare_electron_affinity_eV": 0.47}, "film": {"formula": "ErMg", "space_group": "Pm-3m", "lattice_lengths_A": [3.749, 3.749, 3.749], "face": "(111)", "cells_in_the_ending": 1, "outer_planes_before_relaxing": "Er, Mg at 1.1 Å, Er at 2.2 Å", "on_the_relaxed_bare_face": "each element's outermost atom lies at a depth of 0.0 Å for Er and 1.0 Å for Mg", "note": "The lattice lengths are the unstrained crystal's, and the bare levels the strained film's.", "bare_work_function_eV": 2.86}, "fit": "4 cells of ErMg(111) on 9 of CaMg₂N₂(0001), with [1-10] along [11-20], in 96.7 Å² and 183 atoms; the film is strained by −0.3% and −0.3% in the plane and +0.2% along its normal", "values": {"electron_barrier_eV": 1.27, "hole_barrier_eV": 2.03, "work_of_separation_J_per_m2": 1.6, "shortest_distance_across_A": 2.2, "interface_dipole_eV": 1.11}, "standard_errors": {}, "definitions": {"electron_barrier_eV": "The substrate's conduction edge less the Fermi level.", "hole_barrier_eV": "The Fermi level less the substrate's valence edge.", "work_of_separation_J_per_m2": "The energy to part the interface into two relaxed slabs, with the film still strained.", "shortest_distance_across_A": "The shortest distance between an atom of the substrate and one of the film.", "interface_dipole_eV": "How far joining raises the film's levels against the substrate's, from where a common vacuum level puts them."}, "search": ["the learned potential PET-MAD, with D3's dispersion, relaxed 32 placings of 2 pairs of endings, and has a work of separation of 1.61 J/m² for this one", "CaMg₂N₂ ends, before relaxing and in one cell of its face, in Mg, N at 0.6 Å, Ca at 2.2 Å", "ErMg ends, before relaxing and in one cell of its face, in Er, Mg at 1.1 Å, Er at 2.2 Å", "the potential has no spin, and was given Y in place of Er"], "other_endings": ["in the same DFT with ErMg ending in Mg, Er at 1.1 Å, Mg at 2.2 Å, which ranks 0.40 J/m² behind: electron barrier 0.81 eV, hole barrier 2.50 eV, dipole +2.30 eV and work of separation 1.20 J/m², with a bare work function of 3.58 eV for ErMg and Mg–N nearest across (its joined cell's furthest atom, of N, moved 1.13 Å; less sure, for a field in a slab)"], "bonding": "shortest distance across 2.20 Å (Er–N, the film's atom first); contacts within 1.17 times their covalent radii and 0.7 Å of both atoms' shortest: Er–N 6.2 per nm² at 2.20–2.48 Å, Er–Mg 3.1 per nm² at 2.81–3.12 Å, Mg–Mg 4.1 per nm² at 3.10–3.12 Å", "structure": {"cell_A": [[10.569, 0.0, 0.0], [-5.285, 9.153, 0.0], [0.0, 0.0, 44.8]], "symbols": "Mg N Ca N Mg Mg N Ca N Mg Mg N Ca N Mg Mg N Ca N Mg Mg N Ca N Mg Mg N Ca N Mg Mg N Ca N Mg Mg N Ca N Mg Mg N Ca N Mg Mg N Ca N Mg Mg N Ca N Mg Mg N Ca N Mg Mg N Ca N Mg Mg N Ca N Mg Mg N Ca N Mg Mg N Ca N Mg Mg N Ca N Mg Mg N Ca N Mg Mg N Ca N Mg Mg N Ca N Mg Mg N Ca N Mg Mg N Ca N Mg Mg N Ca N Mg Mg N Ca N Mg Mg N Ca N Mg Mg N Ca N Mg Mg N Ca N Mg Mg Er Mg Er Mg Er Mg Er Mg Er Mg Er Mg Er Mg Er Mg Er Mg Er Mg Er Mg Er Mg Er Mg Er Mg Er Mg Er Mg Er Mg Er Mg Er Mg Er Mg Er Mg Er Mg Er Mg Er", "substrate_atoms": 135, "positions_from_the_learned_potential_A": [[1.76, 1.02, 7.19], [0.0, 2.04, 7.78], [0.01, 0.0, 9.38], [1.76, 1.02, 11.0], [0.0, 2.03, 11.55], [1.76, 1.02, 13.24], [-0.0, 2.03, 13.8], [0.0, 0.0, 15.41], [1.76, 1.02, 17.03], [-0.0, 2.03, 17.59], [1.75, 1.02, 19.24], [-0.02, 2.04, 19.95], [5.32, 9.07, 21.36], [2.03, 0.86, 23.33], [0.26, 1.88, 23.85], [0.0, 4.07, 7.19], [-1.76, 5.09, 7.78], [-1.75, 3.06, 9.38], [0.0, 4.07, 11.0], [-1.76, 5.09, 11.55], [-0.0, 4.07, 13.24], [-1.76, 5.09, 13.8], [-1.76, 3.05, 15.41], [-0.0, 4.07, 17.03], [-1.76, 5.09, 17.59], [-0.01, 4.1, 19.31], [-1.77, 5.06, 19.93], [-1.75, 3.04, 21.51], [0.14, 4.09, 23.6], [-1.77, 5.3, 23.91], [-1.76, 7.12, 7.19], [-3.52, 8.14, 7.78], [-3.52, 6.11, 9.38], [-1.76, 7.12, 11.0], [-3.52, 8.14, 11.55], [-1.76, 7.12, 13.24], [-3.52, 8.14, 13.8], [-3.52, 6.1, 15.41], [-1.76, 7.12, 17.03], [-3.52, 8.14, 17.59], [-1.75, 7.11, 19.28], [-3.52, 8.15, 19.81], [-3.52, 6.17, 21.41], [-1.9, 7.18, 23.02], [-3.91, 7.9, 23.9], [5.28, 1.02, 7.19], [3.52, 2.04, 7.78], [3.53, 0.0, 9.38], [5.29, 1.02, 11.0], [3.52, 2.03, 11.55], [5.28, 1.02, 13.24], [3.52, 2.03, 13.8], [3.52, 0.0, 15.41], [5.28, 1.02, 17.03], [3.52, 2.03, 17.59], [5.3, 1.01, 19.28], [3.51, 2.03, 19.81], [3.46, 0.04, 21.4], [5.15, 1.1, 23.01], [3.53, 2.48, 23.9], [3.52, 4.07, 7.19], [1.76, 5.09, 7.78], [1.77, 3.06, 9.38], [3.52, 4.07, 11.0], [1.76, 5.09, 11.55], [3.52, 4.07, 13.24], [1.76, 5.09, 13.8], [1.76, 3.05, 15.41], [3.52, 4.07, 17.03], [1.76, 5.09, 17.59], [3.54, 4.06, 19.23], [1.76, 5.07, 19.81], [1.85, 3.07, 21.35], [3.56, 4.11, 22.68], [2.04, 5.09, 23.54], [1.76, 7.12, 7.19], [0.0, 8.14, 7.78], [0.01, 6.11, 9.38], [1.76, 7.12, 11.0], [0.0, 8.14, 11.55], [1.76, 7.12, 13.24], [-0.0, 8.14, 13.8], [-0.0, 6.1, 15.41], [1.76, 7.12, 17.03], [-0.0, 8.14, 17.59], [1.74, 7.13, 19.28], [-0.01, 8.14, 19.88], [-0.03, 6.28, 21.62], [1.87, 7.05, 22.9], [1.27, 7.4, 24.84], [8.81, 1.02, 7.19], [7.05, 2.04, 7.78], [7.05, 0.0, 9.38], [8.81, 1.02, 11.0], [7.05, 2.03, 11.55], [8.81, 1.02, 13.24], [7.05, 2.03, 13.8], [7.05, 0.0, 15.41], [8.81, 1.02, 17.03], [7.05, 2.03, 17.59], [8.77, 1.01, 19.31], [7.06, 2.05, 19.93], [1.6, 9.08, 21.61], [8.86, 0.89, 23.6], [6.85, 1.92, 23.91], [7.05, 4.07, 7.19], [5.29, 5.09, 7.78], [5.29, 3.06, 9.38], [7.05, 4.07, 11.0], [5.29, 5.09, 11.55], [7.05, 4.07, 13.24], [5.28, 5.09, 13.8], [5.28, 3.05, 15.41], [7.05, 4.07, 17.03], [5.28, 5.09, 17.59], [7.05, 4.07, 19.29], [5.3, 5.07, 19.77], [5.23, 3.02, 21.41], [6.96, 4.12, 23.67], [5.08, 5.2, 23.57], [5.28, 7.12, 7.19], [3.52, 8.14, 7.78], [3.53, 6.11, 9.38], [5.29, 7.12, 11.0], [3.52, 8.14, 11.55], [5.28, 7.12, 13.24], [3.52, 8.14, 13.8], [3.52, 6.1, 15.41], [5.28, 7.12, 17.03], [3.52, 8.14, 17.59], [5.3, 7.11, 19.23], [3.54, 8.14, 19.81], [3.54, 6.09, 21.24], [5.27, 7.06, 22.68], [3.66, 7.89, 23.54], [-4.32, 7.56, 37.61], [3.61, 6.03, 36.57], [3.61, 9.09, 35.77], [-4.32, 7.56, 34.55], [3.61, 6.04, 33.37], [3.61, 9.09, 32.33], [-4.32, 7.57, 31.25], [3.62, 6.04, 30.11], [3.61, 9.1, 29.13], [6.09, 7.46, 27.83], [3.57, 6.07, 26.43], [8.9, 0.57, 25.83], [0.96, 7.56, 37.61], [-1.68, 6.03, 36.57], [-1.68, 9.09, 35.77], [0.96, 7.56, 34.55], [-1.67, 6.04, 33.37], [-1.68, 9.09, 32.33], [0.97, 7.57, 31.25], [-1.68, 6.11, 30.09], [-1.66, 9.09, 28.64], [1.12, 7.47, 27.99], [-1.62, 6.38, 26.86], [-1.31, 8.89, 24.33], [-1.68, 2.98, 37.61], [6.25, 1.46, 36.57], [6.25, 4.51, 35.77], [-1.68, 2.99, 34.55], [6.25, 1.46, 33.37], [6.25, 4.52, 32.33], [-1.68, 2.99, 31.25], [6.19, 1.44, 30.09], [6.25, 4.52, 29.16], [-1.69, 3.01, 28.13], [6.01, 1.26, 26.87], [6.7, 4.26, 25.88], [3.61, 2.98, 37.61], [0.96, 1.46, 36.57], [0.96, 4.51, 35.77], [3.61, 2.99, 34.55], [0.97, 1.46, 33.37], [0.97, 4.52, 32.33], [3.61, 2.99, 31.25], [1.04, 1.42, 30.02], [0.97, 4.51, 29.14], [3.63, 3.19, 27.83], [1.37, 1.24, 26.71], [0.43, 4.21, 25.84]], "relaxed_positions_A": [[1.76, 1.02, 7.19], [0.0, 2.04, 7.78], [0.01, 0.0, 9.38], [1.76, 1.02, 11.0], [0.0, 2.03, 11.55], [1.76, 1.02, 13.24], [0.0, 2.03, 13.8], [0.0, 0.0, 15.41], [1.76, 1.02, 17.03], [0.0, 2.03, 17.59], [1.75, 1.02, 19.25], [-0.01, 2.04, 19.95], [5.33, 9.07, 21.4], [2.01, 0.87, 23.26], [0.28, 1.87, 23.85], [0.0, 4.07, 7.19], [-1.76, 5.09, 7.78], [-1.75, 3.06, 9.38], [0.0, 4.07, 11.0], [-1.76, 5.09, 11.55], [0.0, 4.07, 13.24], [-1.76, 5.09, 13.8], [-1.76, 3.05, 15.41], [0.0, 4.07, 17.03], [-1.76, 5.09, 17.59], [-0.01, 4.1, 19.34], [-1.77, 5.07, 19.94], [-1.75, 3.04, 21.59], [0.13, 4.08, 23.57], [-1.78, 5.35, 23.92], [-1.76, 7.12, 7.19], [-3.52, 8.14, 7.78], [-3.52, 6.11, 9.38], [-1.76, 7.12, 11.0], [-3.52, 8.14, 11.55], [-1.76, 7.12, 13.24], [-3.52, 8.14, 13.8], [-3.52, 6.1, 15.41], [-1.76, 7.12, 17.03], [-3.52, 8.14, 17.59], [-1.75, 7.11, 19.3], [-3.52, 8.15, 19.81], [-3.52, 6.17, 21.45], [-1.87, 7.2, 22.97], [-3.93, 7.93, 23.94], [5.28, 1.02, 7.19], [3.52, 2.04, 7.78], [3.53, 0.0, 9.38], [5.29, 1.02, 11.0], [3.52, 2.03, 11.55], [5.28, 1.02, 13.24], [3.52, 2.03, 13.8], [3.52, 0.0, 15.41], [5.28, 1.02, 17.03], [3.52, 2.03, 17.59], [5.3, 1.01, 19.3], [3.51, 2.02, 19.81], [3.46, 0.04, 21.39], [5.16, 1.07, 22.97], [3.5, 2.49, 23.94], [3.52, 4.07, 7.19], [1.76, 5.09, 7.78], [1.77, 3.06, 9.38], [3.52, 4.07, 11.0], [1.76, 5.09, 11.55], [3.52, 4.07, 13.24], [1.76, 5.09, 13.8], [1.76, 3.05, 15.41], [3.52, 4.07, 17.03], [1.76, 5.09, 17.59], [3.54, 4.06, 19.25], [1.77, 5.07, 19.81], [1.85, 3.05, 21.4], [3.56, 4.11, 22.7], [2.05, 5.1, 23.58], [1.76, 7.12, 7.19], [0.0, 8.14, 7.78], [0.01, 6.11, 9.38], [1.76, 7.12, 11.0], [0.0, 8.14, 11.55], [1.76, 7.12, 13.24], [0.0, 8.14, 13.8], [0.0, 6.1, 15.41], [1.76, 7.12, 17.03], [0.0, 8.14, 17.59], [1.74, 7.13, 19.29], [-0.0, 8.14, 19.87], [-0.02, 6.27, 21.63], [1.88, 7.05, 22.91], [1.24, 7.42, 24.84], [8.81, 1.02, 7.19], [7.05, 2.04, 7.78], [7.05, 0.0, 9.38], [8.81, 1.02, 11.0], [7.05, 2.03, 11.55], [8.81, 1.02, 13.24], [7.05, 2.03, 13.8], [7.05, 0.0, 15.41], [8.81, 1.02, 17.03], [7.05, 2.03, 17.59], [8.78, 1.01, 19.34], [7.06, 2.05, 19.94], [1.61, 9.08, 21.63], [8.86, 0.89, 23.57], [6.81, 1.91, 23.92], [7.05, 4.07, 7.19], [5.29, 5.09, 7.78], [5.29, 3.06, 9.38], [7.05, 4.07, 11.0], [5.29, 5.09, 11.55], [7.05, 4.07, 13.24], [5.28, 5.09, 13.8], [5.28, 3.05, 15.41], [7.05, 4.07, 17.03], [5.28, 5.09, 17.59], [7.05, 4.06, 19.31], [5.3, 5.07, 19.78], [5.23, 3.01, 21.45], [6.96, 4.11, 23.64], [5.09, 5.2, 23.61], [5.28, 7.12, 7.19], [3.52, 8.14, 7.78], [3.53, 6.11, 9.38], [5.29, 7.12, 11.0], [3.52, 8.14, 11.55], [5.28, 7.12, 13.24], [3.52, 8.14, 13.8], [3.52, 6.1, 15.41], [5.28, 7.12, 17.03], [3.52, 8.14, 17.59], [5.3, 7.11, 19.25], [3.54, 8.14, 19.81], [3.54, 6.09, 21.27], [5.27, 7.07, 22.7], [3.65, 7.87, 23.58], [-4.35, 7.58, 37.51], [3.58, 6.06, 36.47], [3.58, 9.11, 35.67], [-4.35, 7.59, 34.44], [3.58, 6.06, 33.27], [3.58, 9.12, 32.23], [-4.35, 7.59, 31.14], [3.6, 6.05, 30.08], [3.6, 9.09, 29.05], [6.07, 7.46, 27.82], [3.55, 6.08, 26.46], [8.87, 0.66, 25.77], [0.94, 7.58, 37.51], [-1.71, 6.06, 36.47], [-1.71, 9.11, 35.67], [0.94, 7.59, 34.44], [-1.7, 6.06, 33.27], [-1.7, 9.12, 32.23], [0.94, 7.59, 31.14], [-1.7, 6.1, 30.03], [-1.68, 9.1, 28.66], [1.12, 7.48, 27.96], [-1.65, 6.43, 26.82], [-1.32, 8.89, 24.27], [-1.71, 3.01, 37.51], [6.22, 1.48, 36.47], [6.22, 4.53, 35.67], [-1.71, 3.01, 34.44], [6.23, 1.49, 33.27], [6.22, 4.54, 32.23], [-1.7, 3.01, 31.14], [6.2, 1.46, 30.03], [6.24, 4.53, 29.08], [-1.67, 3.0, 28.11], [5.94, 1.26, 26.82], [6.79, 4.21, 25.84], [3.58, 3.01, 37.51], [0.94, 1.48, 36.47], [0.94, 4.53, 35.67], [3.58, 3.01, 34.44], [0.94, 1.49, 33.27], [0.94, 4.54, 32.23], [3.58, 3.01, 31.14], [0.99, 1.46, 29.98], [0.97, 4.53, 29.05], [3.62, 3.21, 27.82], [1.37, 1.24, 26.7], [0.34, 4.19, 25.77]], "largest_force_eV_per_A": 0.064}, "notes_on_the_results": {"warnings": ["The joined cell has rearranged, moving an atom of Mg in CaMg₂N₂ by 1.9 Å and an atom of Er in ErMg by 1.5 Å, and another search could end elsewhere.", "The crystals have begun to react or mix, and the values include that. These atoms have lost at least half of their shortest bonds to their own crystal, and are bonded to the other: 1 Mg of CaMg₂N₂ (from N to Er)."]}, "run_times": ["structure search with the learned potential PET-MAD and D3 (183 atoms): 304 s on 16 vCPUs (AMD EPYC).", "r²SCAN+rVV10 potentials and edges of a bulk crystal in our DFT code (5 atoms): 5 s on 16 vCPUs (AMD EPYC).", "HSE06 band edges of a bulk crystal in our DFT code (5 atoms): 5 s on 16 vCPUs (AMD EPYC).", "r²SCAN+rVV10 relaxation of a slab in our DFT code, 5 runs (48 to 183 atoms): 28 to 523 s each on 16 vCPUs (AMD EPYC, Intel Xeon).", "r²SCAN+rVV10 single point of a slab in our DFT code, 5 runs (48 to 183 atoms): 46 to 830 s each on 16 vCPUs (AMD EPYC)."]}